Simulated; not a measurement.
{"formula": "La4SiO8", "space_group": "Pnma", "property": "Bader charges", "method": {"name": "r²SCAN, with Bader's analysis of the density", "program": "our DFT code", "known_error": "In our tests on over 100 crystals, our DFT code's and VASP's mean charges of an element differed by 0.01 e in the median, and by about 0.3 e at most, in perchlorates, where our DFT code's match a calculation with all the electrons."}, "notes": ["Sites are numbered by element in the order of the structure's list, and are given only where an element's atoms differ by 0.05 e or more.", "A Bader charge is not an oxidation state: in a salt it's usually smaller, and in an alloy it also counts how the atoms share the space.", "Our own script averages the atoms' charges, and gives any maximum of the density on a bond between two like atoms of a non-metal or metalloid to those atoms.", "The remaining notes are on the crystal's structure and ground state.", "The gap in r²SCAN is typically 20 to 30% too narrow, by our tests."], "values": {"mean_charges_e": {"La": 2.14, "Si": 3.28, "O": -1.48}, "charges_of_unlike_sites_e": {"O1": -1.35, "O2": -1.35, "O3": -1.61, "O4": -1.6, "O5": -1.37, "O6": -1.6}, "mean_basin_volumes_Å3": {"La": 18.8, "Si": 2.9, "O": 15.3}}, "structure": {"cell": {"a": 18.127, "b": 7.642, "c": 5.795}, "sites": [["La", "4c", 0.0095, 0.25, 0.0124], ["La", "4c", 0.2185, 0.25, 0.0275], ["La", "8d", 0.1053, 0.0085, 0.514], ["Si", "4c", 0.3082, 0.25, 0.4927], ["O", "4c", 0.1166, 0.25, 0.2592], ["O", "4c", 0.1246, 0.25, 0.7688], ["O", "4c", 0.3386, 0.25, 0.7605], ["O", "4c", 0.3764, 0.25, 0.3014], ["O", "8d", 0.0043, 0.5148, 0.26], ["O", "8d", 0.2409, 0.5747, 0.9328]], "relaxed_in": "r²SCAN", "starting_structure": "a guess, made by putting other elements into another crystal's structure, and relaxing or resizing it with learned potentials"}, "ground_state": {"method": "r²SCAN", "program": "our DFT code", "energy_above_hull_meV_per_atom": 0, "magnetic_order": "none"}, "run_times": {"this_property": ["Our DFT code, r²SCAN single point with Bader charges (52 atoms, 60 k-points): 42 s on 16 vCPUs (AMD EPYC)."]}}